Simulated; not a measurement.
{"series": "On Cu(111) with an adatom, one Cu atom takes one tfac after another", "what_changes": "their number", "about": "These values are gathered from the members' own records, and the series may have further members that aren't given here. A pair of members is compared in the methods that have both. The methods disagree on it if two put it in opposite orders, each by more than any stated margin, and it's otherwise too close to tell if one is within that margin. Signs are counted likewise. A percentage is null where the mean size is within the margin. Agreement between methods doesn't show that they're right.", "quantities": [{"quantity": "the energy to take up the last ligand from its acid, in eV", "methods_and_checks": ["A model of a step in thermal atomic layer etching. Materials and reagents are varied systematically, so this pair needn't be a known or workable etch. Each value is the energy of its equation's right side less the left, so a large positive one is a very unfavourable step. What isn't in square brackets is a gas. Each gas is the one written molecule, though some would condense or form dimers, as those of Al and Ga do strongly. Plane-wave PAW DFT, with no zero-point terms. Learned potentials proposed the structures, r²SCAN+rVV10 converged them, and any other method is a single point on those. RPBE has no dispersion term, so can put a state that dispersion binds, as it does a large adsorbed molecule, far too high. This sort of step hasn't been checked against measurements on surfaces."], "members": [{"member": "1", "note": "[surface] + Htfac → [Cu with 1 tfac] + 0.5 H₂. tfac is trifluoroacetylacetonate.", "r²SCAN+rVV10": -1.23, "rev-vdW-DF2": -0.83, "RPBE": -0.02}, {"member": "2", "note": "[Cu with 1 tfac] + Htfac → [Cu with 2 tfac] + 0.5 H₂. tfac is trifluoroacetylacetonate. Its own record lists a doubt.", "r²SCAN+rVV10": -0.79, "rev-vdW-DF2": -0.29, "RPBE": 1.32}], "agreement": {"margin": 0.03, "all methods but RPBE": {"on_each_member's_sign": {"agree": 2, "disagree": 0}, "on_each_pair's_order": {"agree": 1, "disagree": 0}}, "all methods": {"on_each_member's_sign": {"agree": 0, "disagree": 1, "too_close_to_tell": 1}, "on_each_pair's_order": {"agree": 1, "disagree": 0}}, "rev-vdW-DF2 against r²SCAN+rVV10": {"on_each_member's_sign": {"agree": 2, "disagree": 0}, "on_each_pair's_order": {"agree": 1, "disagree": 0}, "mean_difference": 0.45, "mean_absolute_difference_as_percent_of_the_mean_size": 44.6, "mean_absolute_difference_in_changes_between_members_as_percent_of_their_mean_size": 22.7}, "RPBE against r²SCAN+rVV10": {"on_each_member's_sign": {"agree": 0, "disagree": 1, "too_close_to_tell": 1}, "on_each_pair's_order": {"agree": 1, "disagree": 0}, "mean_difference": 1.66, "mean_absolute_difference_as_percent_of_the_mean_size": 164.4, "mean_absolute_difference_in_changes_between_members_as_percent_of_their_mean_size": 204.5}}}, {"quantity": "the energy for the atom to leave with its ligands, in eV", "methods_and_checks": ["A model of a step in thermal atomic layer etching. Materials and reagents are varied systematically, so this pair needn't be a known or workable etch. Each value is the energy of its equation's right side less the left, so a large positive one is a very unfavourable step. What isn't in square brackets is a gas. Each gas is the one written molecule, though some would condense or form dimers, as those of Al and Ga do strongly. Plane-wave PAW DFT, with no zero-point terms. Learned potentials proposed the structures, r²SCAN+rVV10 converged them, and any other method is a single point on those. RPBE has no dispersion term, so can put a state that dispersion binds, as it does a large adsorbed molecule, far too high. This sort of step hasn't been checked against measurements on surfaces."], "members": [{"member": "1", "note": "[Cu with 1 tfac] → [flat surface] + Cu(tfac).", "r²SCAN+rVV10": 2.73, "rev-vdW-DF2": 2.19, "RPBE": 1.18}, {"member": "2", "note": "[Cu with 2 tfac] → [flat surface] + Cu(tfac)₂. Its own record lists a doubt.", "r²SCAN+rVV10": 2.01, "rev-vdW-DF2": 1.5, "RPBE": -0.88}], "agreement": {"margin": 0.03, "all methods but RPBE": {"on_each_member's_sign": {"agree": 2, "disagree": 0}, "on_each_pair's_order": {"agree": 1, "disagree": 0}}, "all methods": {"on_each_member's_sign": {"agree": 1, "disagree": 1}, "on_each_pair's_order": {"agree": 1, "disagree": 0}}, "rev-vdW-DF2 against r²SCAN+rVV10": {"on_each_member's_sign": {"agree": 2, "disagree": 0}, "on_each_pair's_order": {"agree": 1, "disagree": 0}, "mean_difference": -0.525, "mean_absolute_difference_as_percent_of_the_mean_size": 22.2, "mean_absolute_difference_in_changes_between_members_as_percent_of_their_mean_size": 4.2}, "RPBE against r²SCAN+rVV10": {"on_each_member's_sign": {"agree": 1, "disagree": 1}, "on_each_pair's_order": {"agree": 1, "disagree": 0}, "mean_difference": -2.22, "mean_absolute_difference_as_percent_of_the_mean_size": 93.7, "mean_absolute_difference_in_changes_between_members_as_percent_of_their_mean_size": 186.1}}}, {"quantity": "the energy of the whole removal from this site, in eV", "methods_and_checks": ["A model of a step in thermal atomic layer etching. Materials and reagents are varied systematically, so this pair needn't be a known or workable etch. Each value is the energy of its equation's right side less the left, so a large positive one is a very unfavourable step. What isn't in square brackets is a gas. Each gas is the one written molecule, though some would condense or form dimers, as those of Al and Ga do strongly. Plane-wave PAW DFT, with no zero-point terms. Learned potentials proposed the structures, r²SCAN+rVV10 converged them, and any other method is a single point on those. RPBE has no dispersion term, so can put a state that dispersion binds, as it does a large adsorbed molecule, far too high. This sort of step hasn't been checked against measurements on surfaces."], "members": [{"member": "1", "note": "[surface] + Htfac → [flat surface] + Cu(tfac) + 0.5 H₂.", "r²SCAN+rVV10": 1.5, "rev-vdW-DF2": 1.36, "RPBE": 1.16}, {"member": "2", "note": "[surface] + 2 Htfac → [flat surface] + Cu(tfac)₂ + H₂. Its own record lists a doubt.", "r²SCAN+rVV10": 0.0, "rev-vdW-DF2": 0.38, "RPBE": 0.43}], "agreement": {"margin": 0.03, "all methods but RPBE": {"on_each_member's_sign": {"agree": 1, "disagree": 0, "too_close_to_tell": 1}, "on_each_pair's_order": {"agree": 1, "disagree": 0}}, "all methods": {"on_each_member's_sign": {"agree": 1, "disagree": 0, "too_close_to_tell": 1}, "on_each_pair's_order": {"agree": 1, "disagree": 0}}, "rev-vdW-DF2 against r²SCAN+rVV10": {"on_each_member's_sign": {"agree": 1, "disagree": 0, "too_close_to_tell": 1}, "on_each_pair's_order": {"agree": 1, "disagree": 0}, "mean_difference": 0.12, "mean_absolute_difference_as_percent_of_the_mean_size": 34.7, "mean_absolute_difference_in_changes_between_members_as_percent_of_their_mean_size": 34.7}, "RPBE against r²SCAN+rVV10": {"on_each_member's_sign": {"agree": 1, "disagree": 0, "too_close_to_tell": 1}, "on_each_pair's_order": {"agree": 1, "disagree": 0}, "mean_difference": 0.045, "mean_absolute_difference_as_percent_of_the_mean_size": 51.3, "mean_absolute_difference_in_changes_between_members_as_percent_of_their_mean_size": 51.3}}}, {"quantity": "the energy of the whole removal from the bulk crystal, in eV", "methods_and_checks": ["A model of a step in thermal atomic layer etching. Materials and reagents are varied systematically, so this pair needn't be a known or workable etch. Each value is the energy of its equation's right side less the left, so a large positive one is a very unfavourable step. What isn't in square brackets is a gas. Each gas is the one written molecule, though some would condense or form dimers, as those of Al and Ga do strongly. Plane-wave PAW DFT, with no zero-point terms. Learned potentials proposed the structures, r²SCAN+rVV10 converged them, and any other method is a single point on those. RPBE has no dispersion term, so can put a state that dispersion binds, as it does a large adsorbed molecule, far too high. This sort of step hasn't been checked against measurements on surfaces."], "members": [{"member": "1", "note": "[Cu's share of the crystal] + Htfac → Cu(tfac) + 0.5 H₂.", "r²SCAN+rVV10": 2.47, "rev-vdW-DF2": 2.18, "RPBE": 1.88}, {"member": "2", "note": "[Cu's share of the crystal] + 2 Htfac → Cu(tfac)₂ + H₂. Its own record lists a doubt.", "r²SCAN+rVV10": 0.96, "rev-vdW-DF2": 1.2, "RPBE": 1.14}], "agreement": {"margin": 0.03, "all methods but RPBE": {"on_each_member's_sign": {"agree": 2, "disagree": 0}, "on_each_pair's_order": {"agree": 1, "disagree": 0}}, "all methods": {"on_each_member's_sign": {"agree": 2, "disagree": 0}, "on_each_pair's_order": {"agree": 1, "disagree": 0}}, "rev-vdW-DF2 against r²SCAN+rVV10": {"on_each_member's_sign": {"agree": 2, "disagree": 0}, "on_each_pair's_order": {"agree": 1, "disagree": 0}, "mean_difference": -0.025, "mean_absolute_difference_as_percent_of_the_mean_size": 15.5, "mean_absolute_difference_in_changes_between_members_as_percent_of_their_mean_size": 35.1}, "RPBE against r²SCAN+rVV10": {"on_each_member's_sign": {"agree": 2, "disagree": 0}, "on_each_pair's_order": {"agree": 1, "disagree": 0}, "mean_difference": -0.205, "mean_absolute_difference_as_percent_of_the_mean_size": 22.4, "mean_absolute_difference_in_changes_between_members_as_percent_of_their_mean_size": 51.0}}}]}